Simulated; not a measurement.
{"formula": "P15H", "space_group": "P-1", "property": "orbital make-up of the electronic states", "method": {"name": "r²SCAN+rVV10, with Löwdin's projections of the states", "program": "our DFT code", "known_error": "In our tests on 61 crystals, our DFT code and VASP agreed within 0.05 eV on a centre and 1 point on a share nine times in ten, but another choice of orbitals often changes a share by 10 to 60% of itself, and typically moves a centre by 0.1 eV, or by 0.3 for an early metal's d and 0.7 for a metal's p."}, "notes": ["Our DFT code projects the states on free atoms' orbitals, made orthogonal by Löwdin's method, and our own script averages over energy, so counts and shares are approximate.", "A shell's centre is the mean energy of the middle 80% of its filled states, over all its element's atoms, and its marks are the means around their 10% and 90% points. Its count includes its share of the bonds, so a formally empty shell has one too.", "Energies are from the valence-band top, and states are counted down to −12 eV, or −17 for P 3p. A shell may have gaps between its marks, so its centre is a mean and needn't be a level. Weight in a distant band can pull a mark far out, and the centre too.", "The shares of the highest filled and the lowest empty state are means over any states that are degenerate with them. Those within 0.3 eV can differ, since a flatter band nearby can outweigh that state.", "The rest of the states lies in shells that aren't named, such as most elements' outer s, or in no orbital, as between the atoms.", "The remaining notes are on the crystal's structure and ground state.", "The gap in r²SCAN+rVV10 is typically 20 to 30% too narrow, by our tests."], "values": {"filled_shells": {"P 3p": {"electrons_per_atom": 3.3, "centre_eV": -3.83, "lower_mark_eV": -10.0, "upper_mark_eV": -0.8}, "H 1s": {"electrons_per_atom": 0.9, "centre_eV": -6.05, "lower_mark_eV": -10.7, "upper_mark_eV": -2.6}}, "shares_within_0.3_eV_of_the_valence_band_top_percent": {"P 3p": 91, "the rest": 9}, "shares_within_0.3_eV_of_the_conduction_band_bottom_percent": {"P 3p": 75, "H 1s": 1, "the rest": 24}, "shares_of_the_highest_filled_state_percent": {"P 3p": 93, "the rest": 7}, "shares_of_the_lowest_empty_state_percent": {"P 3p": 74, "the rest": 25}}, "structure": {"cell": {"a": 7.032, "b": 9.065, "c": 11.281, "alpha": 100.23, "beta": 99.96, "gamma": 106.58}, "sites": [["P", "2i", 0.0099, 0.3248, 0.4031], ["P", "2i", 0.0487, 0.5043, 0.8508], ["P", "2i", 0.0343, 0.9303, 0.656], ["P", "2i", 0.0893, 0.7235, 0.2877], ["P", "2i", 0.1145, 0.9567, 0.8579], ["P", "2i", 0.2277, 0.6344, 0.7396], ["P", "2i", 0.2261, 0.4153, 0.1516], ["P", "2i", 0.2559, 0.7996, 0.1489], ["P", "2i", 0.2995, 0.4279, 0.3548], ["P", "2i", 0.325, 0.0085, 0.5987], ["P", "2i", 0.3287, 0.6769, 0.4296], ["P", "2i", 0.3773, 0.868, 0.8706], ["P", "2i", 0.396, 0.2666, 0.644], ["P", "2i", 0.4598, 0.65, 0.1531], ["P", "2i", 0.4456, 0.0375, 0.2592], ["H", "2i", 0.2275, 0.1222, 0.8924]], "relaxed_in": "r²SCAN+rVV10", "starting_structure": "a guess, made by putting other elements into another crystal's structure, and relaxing or resizing it with learned potentials"}, "ground_state": {"method": "r²SCAN+rVV10", "program": "our DFT code", "energy_above_hull_meV_per_atom": 0, "magnetic_order": "none"}, "run_times": {"this_property": ["Our DFT code, r²SCAN+rVV10 single point with density of states (32 atoms, 36 k-points, 378-point k-mesh for the density of states): 2.8 min on 16 vCPUs (Intel Xeon)."]}}